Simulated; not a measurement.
{"material": "amorphous Ge₄₀Ga₁₄S₂₃Te₂₃", "family": "chalcogenide glasses", "design": {"Ge": 40, "As": 0, "Sb": 0, "Si": 0, "Ga": 14, "chalcogens": {"Te": 50, "S": 50}}, "nominal_atomic_percent": {"Ge": 40, "Ga": 14, "S": 23.0, "Te": 23.0}, "method": "One small cell of this glass, which a learned potential quenched from the melt. r²SCAN-D3 in the DFT code relaxed the atoms without spin, in a cell whose volume the potential had set, and HSE06 was run on the result. A gap lies between a cell's highest filled and lowest empty levels at Γ. The gap without tail states leaves about four orbitals per hundred atoms out of each band. The formation energy is from the elements' crystals, with no correction. The quench is many orders of magnitude faster than any real melt's, and the glass has no hydrogen or pores, so a deposited film may be denser or lighter. This composition may crystallise or unmix when it is really melted. In tests r²SCAN-D3 lowered the potential's resting cells by 20 to 75 meV/atom, so the potential's structures are approximate.", "check_against_measurements": "None of these values has been checked against measurements.", "atoms_in_the_cell": {"Ga": 12, "Ge": 33, "S": 19, "Te": 19}, "shows_crystalline_order": false, "formation_energy_ev_per_atom": -0.144, "r2scan_gap_ev": 0.291, "r2scan_gap_without_tail_states_ev": 1.396, "hse06_gap_ev": 0.447, "hse06_gap_without_tail_states_ev": 1.765, "relaxation": {"converged": true, "steps": 25, "energy_change_ev": -2.036, "largest_force_left_ev_per_angstrom": 0.035}, "structure_from_the_learned_potential": {"cubic_cell_side_angstrom": 13.123, "positions_angstrom": {"Ga": [[12.182, 6.031, 3.022], [6.189, 0.343, 0.529], [7.001, 3.852, 7.366], [2.794, 0.44, 1.484], [9.782, 3.195, 9.924], [8.054, 11.538, 6.511], [7.586, 2.985, 2.689], [11.029, 6.098, 12.457], [10.264, 12.416, 9.886], [7.127, 9.975, 1.643], [3.204, 3.58, 6.595], [0.408, 11.326, 8.713]], "Ge": [[2.569, 5.979, 0.526], [12.449, 7.666, 8.968], [12.709, 5.387, 7.931], [5.506, 8.885, 3.049], [9.221, 9.086, 11.944], [9.29, 12.895, 2.761], [5.652, 6.572, 2.14], [2.805, 9.569, 11.092], [7.564, 0.621, 11.667], [8.928, 7.55, 7.311], [0.358, 8.652, 5.414], [12.199, 1.34, 0.809], [5.044, 8.433, 11.639], [4.726, 3.841, 4.642], [4.773, 7.597, 7.166], [0.864, 9.252, 12.623], [12.581, 2.555, 4.74], [3.912, 2.307, 2.729], [12.689, 7.527, 11.437], [3.214, 9.815, 2.683], [1.281, 12.105, 2.735], [0.254, 3.778, 9.818], [2.195, 3.921, 1.856], [5.867, 5.091, 10.794], [4.894, 6.292, 12.903], [10.884, 4.338, 6.518], [3.535, 11.929, 10.973], [5.904, 9.265, 5.49], [6.725, 0.074, 9.31], [11.084, 10.993, 2.646], [1.766, 8.153, 1.51], [0.749, 4.492, 3.844], [2.02, 11.876, 5.279]], "S": [[11.975, 11.021, 10.298], [5.713, 2.549, 1.283], [7.074, 12.243, 2.311], [5.346, 11.419, 9.794], [8.959, 6.797, 11.834], [11.188, 5.032, 1.294], [2.581, 9.442, 4.923], [12.968, 0.95, 3.013], [9.067, 4.592, 8.225], [11.476, 4.096, 11.2], [6.763, 9.738, 12.498], [8.266, 9.363, 5.695], [3.95, 5.795, 3.425], [8.388, 11.505, 8.834], [10.635, 8.792, 8.316], [13.009, 8.166, 2.847], [9.57, 12.871, 12.004], [9.33, 1.792, 1.795], [4.22, 12.307, 0.134]], "Te": [[7.885, 3.284, 11.678], [4.853, 3.325, 8.815], [6.379, 5.89, 5.857], [12.621, 11.334, 6.17], [1.363, 1.708, 6.425], [1.927, 0.213, 9.484], [6.339, 7.567, 9.412], [1.548, 2.125, 12.932], [1.787, 9.042, 8.594], [9.573, 9.007, 1.653], [1.641, 5.763, 6.22], [7.025, 2.204, 5.205], [9.592, 0.205, 5.378], [10.508, 6.507, 5.048], [11.05, 1.384, 8.601], [1.666, 5.879, 11.119], [12.709, 11.545, 0.49], [8.005, 5.528, 2.408], [5.504, 11.778, 5.992]]}}, "structure_relaxed_by_dft": {"cubic_cell_side_angstrom": 13.123, "positions_angstrom": {"Ga": [[12.262, 6.025, 3.215], [6.258, 0.394, 0.306], [6.944, 4.119, 7.139], [2.687, 0.37, 1.35], [9.589, 3.326, 9.82], [8.234, 11.794, 6.408], [7.493, 3.08, 2.584], [10.931, 6.048, 12.437], [10.401, 12.541, 9.913], [7.073, 10.07, 1.701], [3.068, 3.298, 6.515], [0.514, 11.374, 8.682]], "Ge": [[2.634, 5.887, 0.654], [12.552, 7.571, 9.035], [12.636, 5.233, 7.96], [5.547, 8.962, 3.224], [9.166, 9.058, 12.13], [9.262, 12.963, 2.547], [5.714, 6.608, 2.455], [2.834, 9.487, 11.236], [7.505, 0.612, 11.372], [9.281, 7.801, 7.022], [0.507, 8.495, 5.45], [11.811, 2.378, 0.88], [5.047, 8.308, 11.935], [4.526, 3.355, 4.549], [4.851, 7.721, 7.278], [0.911, 9.107, 12.772], [12.319, 2.403, 4.738], [3.867, 2.198, 2.53], [12.705, 7.452, 11.518], [3.158, 9.645, 2.868], [1.694, 11.736, 2.685], [0.116, 3.508, 9.856], [2.162, 3.856, 1.922], [5.279, 4.812, 10.867], [5.031, 6.197, 0.095], [10.664, 4.252, 6.516], [3.627, 11.791, 10.82], [6.007, 9.49, 5.715], [6.676, 13.11, 9.002], [11.14, 11.19, 2.684], [1.806, 7.999, 1.649], [0.636, 4.293, 3.947], [2.018, 11.937, 5.272]], "S": [[12.113, 11.154, 10.315], [5.682, 2.558, 1.151], [6.997, 12.362, 2.206], [5.496, 11.231, 9.805], [8.831, 6.764, 12.079], [11.432, 4.979, 1.322], [2.682, 9.106, 5.054], [12.573, 1.224, 2.767], [8.926, 4.796, 8.188], [11.303, 4.142, 11.113], [6.767, 9.783, 12.532], [8.379, 9.587, 5.637], [4.258, 5.555, 3.836], [8.567, 11.616, 8.696], [10.825, 8.859, 8.395], [13.037, 8.203, 3.006], [9.538, 13.002, 11.949], [9.186, 1.92, 1.651], [4.225, 12.407, 13.051]], "Te": [[7.67, 3.388, 11.557], [4.895, 3.119, 8.432], [6.692, 6.394, 5.933], [12.753, 11.245, 6.169], [1.236, 1.41, 6.316], [2.172, 0.21, 9.34], [6.204, 7.227, 9.757], [1.464, 2.264, 12.993], [1.836, 8.996, 8.769], [9.539, 9.173, 1.855], [1.588, 5.529, 6.22], [6.91, 2.346, 5.084], [9.733, 0.33, 5.147], [10.114, 6.368, 4.846], [11.063, 1.58, 8.578], [1.64, 5.786, 11.282], [13.045, 11.375, 0.587], [8.093, 5.577, 2.264], [5.683, 12.076, 5.836]]}}, "run_times": ["a learned potential's quench at 0.5 K/ps in LAMMPS, 4 melts to a run, 4 runs (400 atoms): 5,385 to 8,041 s each on 4 vCPUs (AMD EPYC, Intel Xeon).", "a learned potential's quench of 6 small cells in LAMMPS (83 atoms): 294 s on 4 vCPUs (AMD EPYC).", "r²SCAN-D3 relaxation, 6 runs (77 to 83 atoms): 162 to 381 s each on 16 vCPUs (Intel Xeon).", "r²SCAN-D3 single point, 6 runs (77 to 83 atoms): 13 to 28 s each on 16 vCPUs (Intel Xeon).", "HSE06 single point, 6 runs (77 to 83 atoms): 31 to 74 s each on 16 vCPUs (Intel Xeon)."]}